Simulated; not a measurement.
{"property": "binding of a point defect to a dislocation", "host": "Mo", "host_structure": "bcc", "dislocation": "1/2⟨111⟩ 71° mixed dislocation", "burgers_vector": "1/2⟨111⟩, 2.71 Å long", "line": "⟨111⟩", "glide_plane": "{110}", "defect": "interstitial N", "series": ["Interstitials at the 1/2⟨111⟩ 71° mixed dislocation in Mo, by defect", "Interstitial N at the dislocations of Mo, by dislocation", "Interstitial N at the 1/2⟨111⟩ 71° mixed dislocation in bcc elements, by host"], "definition": "The defect's energy in the perfect crystal less that at its best place found at the core, each over the same cell without it, so that a positive value means attraction. The defect is defined by the atoms added and removed, and may take any shape.", "cell": "A periodic cell of 609 atoms, 8.1 Å long along the line, has two straight dislocations of opposite sign. Each lies 22 Å from the nearest other, and the cell was strained to cancel its mean normal stresses across the line, which leaves shear stresses of up to 0.6 GPa. One dislocation takes the defect.", "method": "Plane-wave PAW DFT in our DFT code, at 0 K, with no vibrations or spin–orbit coupling. Every run has a cutoff of 330 eV (the middle of its fade, and below the program's default for many elements) and Gaussian smearing of 0.25 eV. PBEsol relaxed the structures, at its own lattice. The values in r²SCAN and RPBE are single points on those, scaled to each one's own volume. Each supercell's energy follows our DFT code's search for lower electronic states, magnetic ones included. The reference is a perfect supercell of 216 atoms with the same length along the line. Forces are under 0.02 eV/Å, with the atoms over 11 Å across the line from the defect held, on a 1×1×2 k-mesh that is shifted by a quarter step. Half-shifted meshes of 2×2×8 and 3×3×8 in the two cells, run from the same moments with no new search, change PBEsol's binding by -0.03 eV, which is added to each method's value. They also decide between places within 0.08 eV.", "search": "At the core the learned potential PET-MAD made 88 relaxations, from unlike hollows and other places and from random leaps. DFT relaxed 4 structures: the lowest of those. The perfect crystal was searched likewise, with 1 in DFT.", "known_errors": "This kind of calculation narrowly missed its check against measurements. r²SCAN gave 9 of 13 bindings within a factor of 1.5 (median error 18%), while H in Al, N in Fe, O in Ta and Ag in Al were 36 to 70% too weak. Differences between like cases had 13 of 16 signs right, but a median error of 53%, where 50% was allowed. That covers only the hosts Al, Fe, Ni, Cu, Ag, Ta and W. In a test with embedded-atom potentials, this cell bound a vacancy 9% more strongly in W and 9% more strongly in Fe than a cell over twice as wide. In 5 DFT repeats, a line at least half as long again changed the binding by 0.015 eV (3%) on average. In 11 random cases, a search twice as wide and from another seed changed none by over 0.03 eV (3%). On nine bindings in Al, Cu, Mo and W, eight of them in smaller cells, r²SCAN in VASP differed by 0.012 eV (2%) on average, and by at most 0.035 eV (9%). On 27 in Al, Nb and Ta it differed by 0.029 eV (4%) on average, and most for Fe, whose moments differed too: by 0.12 eV (14%) in Ta, and by 0.23 eV in Nb, where our DFT code found no binding. In 58 tests of r²SCAN, PBEsol and RPBE on small cells, these settings gave forces within 0.5% of those at 600 eV with the default cores.", "binding_energy_eV": {"PBEsol": 1.51, "r²SCAN": 1.55, "RPBE": 1.45}, "agreement": "All find attraction. They span 0.10 eV, or 7% of their mean size.", "by_place": {"about": "PBEsol's binding at each unlike place that it relaxed, on the relaxations' mesh, plus the finer meshes' change of the best place's binding. So the other rows can be 0.1 eV off.", "columns": ["x from the core's middle (Å)", "y", "the clean site's volume (% over the crystal's)", "nearest atoms", "binding (eV)"], "rows": [[0.4, 2.6, 9.2, "5 Mo at 2.03–2.14 Å", 1.51], [-2.5, 0.9, 3.8, "6 Mo at 2.05–2.18 Å", 1.51], [-0.2, 1.6, 6.3, "6 Mo at 2.05–2.54 Å", 1.47]]}, "structures_in_PBEsol": {"about": "Of the main states. Atoms are given in Å from the guest, with z along the line, and at the core y normal to {110}. The crystal's nearest neighbours are 2.71 Å apart. An interstitial's clean site is the six nearest atoms of the clean cell. A Löwdin charge depends on its basis, and suits only a comparison of the two places.", "clean_core": {"atoms_unlike_the_crystal's_by_common_neighbour_analysis_in_2.71_ang_of_line": {"other": 4}}, "at_the_core": {"ang_from_the_core's_middle": 2.6, "side": "away from the extra half-plane (stretched)", "clean_site's_Voronoi_volume_percent_over_the_crystal's": 9.2, "nearest_atoms": "5 Mo at 2.03–2.14 Å", "host_atoms_that_moved_over_0.3_bonds": 0, "Lowdin_charge_e": -0.64, "moment_added_to_the_cell_muB": 0.0, "atoms": ["N 0.00 0.00 0.00", "Mo -1.90 -0.66 -0.24", "Mo -0.48 1.59 -1.17", "Mo 1.48 -0.82 1.12", "Mo 1.18 -0.63 -1.65", "Mo -0.34 1.33 1.64", "Mo 2.48 1.53 0.03", "Mo 0.82 -3.09 -0.56", "Mo -2.04 -0.69 2.50", "Mo -3.16 1.54 0.67", "Mo -1.50 -3.06 1.31", "Mo -1.98 -0.67 -2.99", "Mo -1.49 -3.05 -1.40", "Mo 0.98 3.62 0.82", "Mo 0.81 -3.08 2.17", "Mo 2.42 1.52 -2.67", "Mo 2.44 1.52 2.75", "Mo 1.25 -0.67 3.73", "Mo -0.38 1.39 -3.77", "Mo -1.71 3.66 -0.15", "Mo -3.15 1.52 -2.04"]}, "in_the_perfect_crystal": {"nearest_atoms": "6 Mo at 1.93–2.16 Å", "host_atoms_that_moved_over_0.3_bonds": 0, "Lowdin_charge_e": -0.64, "moment_added_to_the_cell_muB": 0.0, "atoms": ["N 0.00 0.00 0.00", "Mo 0.79 1.36 1.12", "Mo -0.78 -1.36 -1.12", "Mo 0.63 1.08 -1.74", "Mo -0.63 -1.08 1.74", "Mo -1.86 1.08 0.00", "Mo 1.87 -1.08 0.00", "Mo -1.93 1.09 -2.72", "Mo 1.93 -1.09 2.72", "Mo -1.91 1.13 2.72", "Mo 1.91 -1.13 -2.72", "Mo -3.21 -1.13 0.87", "Mo -0.63 3.35 -0.87", "Mo 0.63 -3.35 0.87", "Mo 3.22 1.13 -0.87", "Mo -3.24 -1.13 -1.85", "Mo -0.64 3.38 1.85", "Mo 0.65 -3.38 -1.85", "Mo -1.95 -3.38 -0.02", "Mo 3.25 1.13 1.85", "Mo 1.96 3.38 0.02", "Mo -0.65 -1.13 -3.69", "Mo 0.65 1.13 3.69"]}}, "run_times": ["PBEsol relaxation of the host alone in the dipole's cell, with a search for lower electronic states, in our DFT code (609 atoms): 175 s on one H200.", "a search of a defect's sites and shapes, with the learned potential PET-MAD, 2 runs (216 to 609 atoms): 221 to 328 s each on 16 vCPUs (AMD EPYC).", "PBEsol relaxation of the defect in the dipole's cell, with a search for lower electronic states, in our DFT code, 2 runs (610 atoms): 172 s each on one H200.", "PBEsol relaxation of the defect in the dipole's cell, with a search for lower electronic states, in our DFT code, 2 runs (610 atoms): 184 to 191 s each on one H100.", "PBEsol single point of the host alone in the dipole's cell, on a finer mesh, in our DFT code (609 atoms): 94 s on one H100.", "PBEsol single point of the defect in the dipole's cell, on a finer mesh, in our DFT code, 2 runs (610 atoms): 109 to 121 s each on one H100.", "PBEsol single point of the defect in the dipole's cell, on a finer mesh, in our DFT code (610 atoms): 86 s on one H200.", "r²SCAN single point of the defect in the dipole's cell, with a search for lower electronic states, in our DFT code (610 atoms): 265 s on one H200.", "r²SCAN single point of the host alone in the dipole's cell, with a search for lower electronic states, in our DFT code (609 atoms): 256 s on one H100.", "RPBE single point of the defect in the dipole's cell, with a search for lower electronic states, in our DFT code (610 atoms): 151 s on one H200.", "RPBE single point of the host alone in the dipole's cell, with a search for lower electronic states, in our DFT code (609 atoms): 140 s on one H200.", "PBEsol relaxation of the host alone in the perfect supercell, with a search for lower electronic states, in our DFT code (216 atoms): 694 s on 16 vCPUs (AMD EPYC).", "PBEsol relaxation of the defect in the perfect supercell, with a search for lower electronic states, in our DFT code (217 atoms): 727 s on 16 vCPUs (AMD EPYC).", "PBEsol single point of the host alone in the perfect supercell, on a finer mesh, in our DFT code (216 atoms): 24 s on one H100.", "PBEsol single point of the defect in the perfect supercell, on a finer mesh, in our DFT code (217 atoms): 27 s on one H200.", "r²SCAN single point of the defect in the perfect supercell, with a search for lower electronic states, in our DFT code (217 atoms): 1,198 s on 16 vCPUs (AMD EPYC).", "r²SCAN single point of the host alone in the perfect supercell, with a search for lower electronic states, in our DFT code (216 atoms): 1,395 s on 16 vCPUs (AMD EPYC).", "RPBE single point of the defect in the perfect supercell, with a search for lower electronic states, in our DFT code (217 atoms): 759 s on 16 vCPUs (AMD EPYC).", "RPBE single point of the host alone in the perfect supercell, with a search for lower electronic states, in our DFT code (216 atoms): 748 s on 16 vCPUs (AMD EPYC)."]}